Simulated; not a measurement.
{"series": "Wet etching by water, helped by F⁻, with 3 further water molecules: Si–OSiH₃, with F or OSiH₃ on the centre", "what_changes": "the number of OSiH₃ groups on the centre", "about": "These values are gathered from the members' own records, and the series may have further members that aren't given here. A pair of members is compared in the methods that have both. The methods disagree on it if two put it in opposite orders, each by more than any stated margin, and it's otherwise too close to tell if one is within that margin. Signs are counted likewise. A percentage is null where the mean size is within the margin. Agreement between methods doesn't show that they're right.", "quantities": [{"quantity": "the free-energy barrier at 25 °C, in kJ/mol, as the largest rise from the separate reactants, their complex or an intermediate", "methods_and_checks": ["Each cluster is a free molecule, whose name gives the bond that breaks after a dash, or as atoms 1 and 2 of its SMILES, and one step's rate isn't a film's etch rate. The functionals' values are def2-TZVPD single points by PySCF 2.15.1, in SMD water unless another continuum is named, on B3LYP-D4's structures, which a learned potential proposed, and with B3LYP-D4's vibrations. Any CCSD(T) is Psi4 1.11's DLPNO, with MP2's correction to the basis limit and ωB97M-V's solvation. The separate reactants are the cluster alone, and the etchant with its waters, each at 1 mol/L but for water, which is pure. Every method's barrier is along the path whose top is the lowest found by ωB97M-V, though it may start from a minimum beside that path, and every method's highest free energy is on that same path, which needn't be the lowest by the other methods. These calculations missed their check against measurements. ωB97M-V's barriers are 13 kJ/mol (17%) off on average for molecules in water, and order 49 of 53 clearly different pairs rightly, but its differences are about as far off as the measured ones are large. Against films' etch rates it's 27 kJ/mol (30%) off for Si, Ge and their compounds, and 44 (54%) too low for metals' oxides. It orders only 24 of 35 clear pairs of films rightly, and wrongly makes nitride faster than silica in dilute HF, and Ge slower than Si in H₂O₂.", "Water's own path also runs in such a bath, so a barrier above water's doesn't mean that this etchant slows the step."], "members": [{"member": "Si(OSiH₃)F₂–OSiH₃", "note": "Associative.", "ωB97M-V": 58.8, "PBE0-D3(BJ)": 64.2, "r²SCAN-D4": 54.3, "LC-ωPBE-D3(BJ)": 66.4, "ωB97M-V in C-PCM": 54.1}, {"member": "Si(OSiH₃)₂F–OSiH₃", "note": "Associative.", "ωB97M-V": 66.3, "PBE0-D3(BJ)": 69.2, "r²SCAN-D4": 59.5, "LC-ωPBE-D3(BJ)": 71.1, "ωB97M-V in C-PCM": 62.8}], "agreement": {"margin": 4.0, "all methods": {"on_each_member's_sign": {"agree": 2, "disagree": 0}, "on_each_pair's_order": {"agree": 1, "disagree": 0}}, "PBE0-D3(BJ) against ωB97M-V": {"on_each_member's_sign": {"agree": 2, "disagree": 0}, "on_each_pair's_order": {"agree": 1, "disagree": 0}, "mean_difference": 4.15, "mean_absolute_difference_as_percent_of_the_mean_size": 6.6, "mean_absolute_difference_in_changes_between_members_as_percent_of_their_mean_size": 33.3}, "r²SCAN-D4 against ωB97M-V": {"on_each_member's_sign": {"agree": 2, "disagree": 0}, "on_each_pair's_order": {"agree": 1, "disagree": 0}, "mean_difference": -5.65, "mean_absolute_difference_as_percent_of_the_mean_size": 9.0, "mean_absolute_difference_in_changes_between_members_as_percent_of_their_mean_size": 30.7}, "LC-ωPBE-D3(BJ) against ωB97M-V": {"on_each_member's_sign": {"agree": 2, "disagree": 0}, "on_each_pair's_order": {"agree": 1, "disagree": 0}, "mean_difference": 6.2, "mean_absolute_difference_as_percent_of_the_mean_size": 9.9, "mean_absolute_difference_in_changes_between_members_as_percent_of_their_mean_size": 37.3}, "ωB97M-V in C-PCM against ωB97M-V": {"on_each_member's_sign": {"agree": 2, "disagree": 0}, "on_each_pair's_order": {"agree": 1, "disagree": 0}, "mean_difference": -4.1, "mean_absolute_difference_as_percent_of_the_mean_size": 6.6, "mean_absolute_difference_in_changes_between_members_as_percent_of_their_mean_size": 16.0}}}, {"quantity": "the path's highest free energy above the separate reactants at 25 °C, in kJ/mol", "methods_and_checks": ["Each cluster is a free molecule, whose name gives the bond that breaks after a dash, or as atoms 1 and 2 of its SMILES, and one step's rate isn't a film's etch rate. The functionals' values are def2-TZVPD single points by PySCF 2.15.1, in SMD water unless another continuum is named, on B3LYP-D4's structures, which a learned potential proposed, and with B3LYP-D4's vibrations. Any CCSD(T) is Psi4 1.11's DLPNO, with MP2's correction to the basis limit and ωB97M-V's solvation. The separate reactants are the cluster alone, and the etchant with its waters, each at 1 mol/L but for water, which is pure. Every method's barrier is along the path whose top is the lowest found by ωB97M-V, though it may start from a minimum beside that path, and every method's highest free energy is on that same path, which needn't be the lowest by the other methods. These calculations missed their check against measurements. ωB97M-V's barriers are 13 kJ/mol (17%) off on average for molecules in water, and order 49 of 53 clearly different pairs rightly, but its differences are about as far off as the measured ones are large. Against films' etch rates it's 27 kJ/mol (30%) off for Si, Ge and their compounds, and 44 (54%) too low for metals' oxides. It orders only 24 of 35 clear pairs of films rightly, and wrongly makes nitride faster than silica in dilute HF, and Ge slower than Si in H₂O₂.", "Water's own path also runs in such a bath, so a barrier above water's doesn't mean that this etchant slows the step."], "members": [{"member": "Si(OSiH₃)F₂–OSiH₃", "ωB97M-V": 58.8, "PBE0-D3(BJ)": 64.2, "r²SCAN-D4": 54.3, "LC-ωPBE-D3(BJ)": 66.4, "ωB97M-V in C-PCM": 54.1}, {"member": "Si(OSiH₃)₂F–OSiH₃", "ωB97M-V": 66.3, "PBE0-D3(BJ)": 69.2, "r²SCAN-D4": 59.5, "LC-ωPBE-D3(BJ)": 71.1, "ωB97M-V in C-PCM": 62.8}], "agreement": {"margin": 4.0, "all methods": {"on_each_member's_sign": {"agree": 2, "disagree": 0}, "on_each_pair's_order": {"agree": 1, "disagree": 0}}, "PBE0-D3(BJ) against ωB97M-V": {"on_each_member's_sign": {"agree": 2, "disagree": 0}, "on_each_pair's_order": {"agree": 1, "disagree": 0}, "mean_difference": 4.15, "mean_absolute_difference_as_percent_of_the_mean_size": 6.6, "mean_absolute_difference_in_changes_between_members_as_percent_of_their_mean_size": 33.3}, "r²SCAN-D4 against ωB97M-V": {"on_each_member's_sign": {"agree": 2, "disagree": 0}, "on_each_pair's_order": {"agree": 1, "disagree": 0}, "mean_difference": -5.65, "mean_absolute_difference_as_percent_of_the_mean_size": 9.0, "mean_absolute_difference_in_changes_between_members_as_percent_of_their_mean_size": 30.7}, "LC-ωPBE-D3(BJ) against ωB97M-V": {"on_each_member's_sign": {"agree": 2, "disagree": 0}, "on_each_pair's_order": {"agree": 1, "disagree": 0}, "mean_difference": 6.2, "mean_absolute_difference_as_percent_of_the_mean_size": 9.9, "mean_absolute_difference_in_changes_between_members_as_percent_of_their_mean_size": 37.3}, "ωB97M-V in C-PCM against ωB97M-V": {"on_each_member's_sign": {"agree": 2, "disagree": 0}, "on_each_pair's_order": {"agree": 1, "disagree": 0}, "mean_difference": -4.1, "mean_absolute_difference_as_percent_of_the_mean_size": 6.6, "mean_absolute_difference_in_changes_between_members_as_percent_of_their_mean_size": 16.0}}}]}